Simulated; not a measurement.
{"material": "amorphous Si₄₂Al₃₈Y₂₀ oxide", "family": "silicate, aluminate and oxynitride glasses", "design": {"Al": 38, "Mg": 0, "Sr": 0, "La": 0, "Y": 20, "Sc": 0, "Ta": 0, "Ti": 0, "nitrogen": 0}, "nominal_atomic_percent": {"Si": 15.5, "Al": 14.02, "Y": 7.38, "O": 63.1}, "method": "One small cell of this glass, which a learned potential quenched from the melt. r²SCAN in the DFT code relaxed the atoms without spin, in a cell whose volume the potential had set, and HSE06 was run on the result. A gap lies between a cell's highest filled and lowest empty levels at Γ, so tail and defect states count. The formation energy is from the elements' crystals and O₂ and N₂ molecules, with no correction. The quench is many orders of magnitude faster than any real melt's, and the glass has no hydrogen or pores, so a deposited film may be denser or lighter. This composition may crystallise or unmix when it is really melted.", "check_against_measurements": "None of these values has been checked against measurements.", "atoms_in_the_cell": {"Al": 12, "O": 51, "Si": 12, "Y": 6}, "shows_crystalline_order": false, "formation_energy_ev_per_atom": -3.167, "r2scan_gap_ev": 4.468, "hse06_gap_ev": 5.564, "relaxation": {"converged": true, "steps": 6, "energy_change_ev": -0.085, "largest_force_left_ev_per_angstrom": 0.03}, "structure_from_the_learned_potential": {"cubic_cell_side_angstrom": 10.26, "positions_angstrom": {"Al": [[1.05, 7.066, 8.087], [2.243, 9.697, 6.638], [4.841, 8.857, 10.086], [3.651, 0.984, 1.657], [5.195, 2.675, 5.947], [1.378, 9.207, 2.941], [8.943, 2.093, 2.719], [4.12, 10.187, 4.449], [4.819, 5.411, 5.867], [7.187, 3.489, 7.651], [5.06, 8.271, 7.011], [6.002, 9.286, 2.514]], "O": [[8.765, 3.725, 6.762], [0.079, 9.031, 4.177], [4.084, 4.386, 9.263], [9.88, 6.264, 2.707], [9.406, 3.745, 3.215], [3.195, 9.276, 9.545], [5.691, 0.474, 3.647], [9.426, 1.405, 1.196], [0.427, 9.068, 1.478], [6.386, 1.959, 7.102], [7.401, 1.249, 9.559], [6.261, 4.416, 6.485], [0.747, 4.392, 5.505], [6.298, 5.233, 1.114], [4.501, 6.879, 9.989], [3.88, 3.894, 6.173], [4.509, 2.344, 2.293], [8.895, 4.493, 0.881], [2.114, 7.673, 3.385], [6.125, 6.11, 4.683], [6.051, 3.022, 4.411], [4.811, 10.006, 1.197], [4.157, 6.289, 2.31], [4.572, 8.549, 3.619], [4.624, 6.53, 7.399], [5.991, 7.91, 1.244], [5.636, 9.027, 8.505], [2.866, 1.585, 0.142], [7.244, 2.28, 2.375], [2.652, 0.841, 7.732], [8.854, 9.512, 9.949], [1.162, 4.367, 1.42], [3.964, 1.476, 5.333], [8.553, 6.601, 5.134], [9.413, 1.249, 4.15], [2.323, 6.036, 8.686], [8.997, 10.077, 6.366], [7.245, 8.234, 3.499], [8.069, 6.719, 10.216], [0.478, 7.836, 9.47], [3.556, 6.297, 4.932], [1.424, 8.144, 6.752], [7.301, 4.321, 9.106], [10.207, 5.952, 7.329], [0.889, 0.249, 9.457], [1.223, 0.507, 5.628], [7.487, 9.929, 1.669], [3.862, 9.212, 6.053], [2.717, 0.155, 3.015], [6.567, 8.304, 6.123], [0.965, 3.444, 7.923]], "Si": [[5.269, 6.452, 1.171], [3.661, 7.175, 3.603], [7.137, 7.403, 4.886], [5.854, 2.06, 3.107], [0.004, 4.377, 6.972], [8.187, 0.604, 0.524], [3.919, 5.886, 8.772], [2.491, 0.429, 9.287], [0.196, 9.236, 10.122], [7.659, 5.187, 0.114], [9.938, 0.092, 5.115], [9.999, 4.769, 2.044]], "Y": [[7.382, 0.049, 7.766], [0.531, 6.768, 4.925], [8.549, 7.874, 1.665], [2.089, 3.782, 9.86], [2.155, 2.596, 6.066], [7.784, 4.485, 4.777]]}}, "structure_relaxed_by_dft": {"cubic_cell_side_angstrom": 10.26, "positions_angstrom": {"Al": [[1.044, 7.06, 8.114], [2.24, 9.713, 6.659], [4.843, 8.84, 10.096], [3.663, 0.996, 1.667], [5.197, 2.675, 5.955], [1.412, 9.215, 2.943], [8.937, 2.101, 2.708], [4.142, 10.185, 4.459], [4.814, 5.407, 5.863], [7.175, 3.493, 7.676], [5.044, 8.263, 7.019], [6.002, 9.3, 2.491]], "O": [[8.757, 3.739, 6.78], [0.096, 9.028, 4.171], [4.085, 4.348, 9.246], [9.853, 6.257, 2.696], [9.409, 3.748, 3.214], [3.191, 9.25, 9.544], [5.686, 0.478, 3.626], [9.436, 1.426, 1.186], [0.49, 9.11, 1.468], [6.405, 1.954, 7.1], [7.448, 1.246, 9.534], [6.241, 4.4, 6.489], [0.729, 4.403, 5.502], [6.309, 5.242, 1.15], [4.492, 6.84, 9.983], [3.869, 3.896, 6.16], [4.498, 2.366, 2.3], [8.897, 4.462, 0.86], [2.114, 7.664, 3.397], [6.125, 6.108, 4.69], [6.042, 3.019, 4.419], [4.814, 10.032, 1.176], [4.153, 6.282, 2.318], [4.574, 8.542, 3.611], [4.613, 6.517, 7.4], [5.943, 7.924, 1.215], [5.636, 9.019, 8.505], [2.834, 1.556, 0.159], [7.237, 2.293, 2.353], [2.697, 0.859, 7.743], [8.889, 9.497, 9.981], [1.164, 4.377, 1.42], [3.971, 1.47, 5.347], [8.54, 6.634, 5.145], [9.417, 1.238, 4.131], [2.311, 5.997, 8.683], [8.999, 10.055, 6.354], [7.242, 8.235, 3.481], [8.072, 6.73, 10.255], [0.49, 7.794, 9.532], [3.549, 6.299, 4.939], [1.422, 8.158, 6.794], [7.254, 4.366, 9.112], [10.197, 5.961, 7.333], [0.9, 0.207, 9.369], [1.22, 0.512, 5.642], [7.487, 9.96, 1.658], [3.845, 9.205, 6.055], [2.741, 0.165, 3.034], [6.531, 8.328, 6.09], [0.964, 3.457, 7.918]], "Si": [[5.262, 6.446, 1.17], [3.662, 7.171, 3.603], [7.12, 7.413, 4.871], [5.858, 2.074, 3.105], [10.259, 4.388, 6.972], [8.218, 0.606, 0.511], [3.913, 5.851, 8.767], [2.504, 0.413, 9.284], [0.232, 9.224, 10.12], [7.656, 5.197, 0.132], [9.944, 0.088, 5.11], [9.987, 4.763, 2.035]], "Y": [[7.373, 0.04, 7.754], [0.512, 6.784, 4.929], [8.594, 7.91, 1.661], [2.073, 3.763, 9.863], [2.152, 2.613, 6.049], [7.773, 4.485, 4.795]]}}, "run_times": ["a learned potential's quench at 7 K/ps in LAMMPS, 4 melts to a run, 4 runs (401 atoms): 3,963 to 4,895 s each on 4 vCPUs (AMD EPYC).", "a learned potential's quench of 6 small cells in LAMMPS (81 atoms): 227 s on 4 vCPUs (AMD EPYC).", "r²SCAN relaxation, 6 runs (76 to 81 atoms): 28 to 68 s each on 16 vCPUs (AMD EPYC, Intel Xeon).", "r²SCAN single point, 6 runs (76 to 81 atoms): 9 to 11 s each on 16 vCPUs (AMD EPYC).", "HSE06 single point, 6 runs (76 to 81 atoms): 15 to 58 s each on 16 vCPUs (AMD EPYC, Intel Xeon)."]}